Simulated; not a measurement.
{"material": "Cmcm AgCuS(010) on Fdd2 Sr₃P₄(100)", "family": "junctions of semiconductors and insulators", "design": {"substrate": "Sr3P4", "film": "AgCuS", "fit": 1}, "method": "One abrupt interface between two stoichiometric slabs in vacuum, at 0 K, with the film strained to the substrate. Indices are on the axes of each space group's standard setting. Each crystal was relaxed beforehand in r²SCAN+rVV10 in VASP. The learned potential PET-MAD ranked its faces and endings, and with D3 chose the arrangement, and but for magnetic metals and some other magnets set the film's thinning and inner displacements and each slab's far face, which DFT holds as they are. r²SCAN+rVV10 in our DFT code (PAW, 480 eV, dipole correction) relaxed up to 6 Å on each side of the interface, and the same atoms of each slab alone, for up to three pairs of endings. The values are those of the pair with the highest work of separation less the cost of its two cuts, which is the potential's less what the bare slabs gain in DFT. That pair's bare substrate is then looked up in a table, made once beforehand, of the slabs that this library's calculations relaxed for the same cut of that face. The lowest in the same cell and on the same k-mesh is taken, unless one on another mesh, or in a smaller cell that tiles this one, is clearly lower. Any with more paired anions is passed over. The table's slab is run as it stands, in this cell and on this k-mesh, and here it's 0.42 J/m² lower than the search's own. So the work of separation, the substrate's bare levels and the dipole are that slab's. The bare film is the search's own, and may not be its lowest. The field that carries the joined cell's band edges to the interface is still fitted with the search's own slab. Band edges are those of the unstrained bulk crystals in HSE06, plus any spin–orbit shift, lined up by the atoms' potentials in each slab's middle, and followed to the interface along any field there. The spin–orbit shifts of Sr₃P₄ and AgCuS are from r²SCAN in VASP.", "check_against_measurements": {"summary": "The valence offsets were compared with published measurements on 103 pairs, whatever face was measured, and the conduction offsets on 40, many of them derived from measured gaps. They were 0.91 and 0.93 eV off (root mean square). Half of the valence offsets were within 0.38 eV, but 19 missed by over 1 eV, and the worst by 3.9 eV. Sorted afterwards, those with a face that is said to be made neutral by a partly filled plane, or with a warning of a field, did no better than predicting no change, and those with a gap of over 6 eV were about 1.2 eV off. The work and the dipole are unchecked. About a fifth of the library was added after this comparison: most of its magnets, ordered alloys and semimetals, every crystal of over 24 atoms, and those with Pr, Nd or a noble gas.", "properties": {"valence offset": {"bar": "missed, with a mean error in a change of 0.92 eV, against a bar of 0.35 and 1.76 for predicting no change", "least_change_taken_as_resolved": "0.95 eV"}, "conduction offset": {"bar": "missed, with a mean error in a change of 0.70 eV, against a bar of 0.35 and 1.42 for predicting no change", "least_change_taken_as_resolved": "0.95 eV"}}}, "known_limit": "Our DFT code often warns that a k-mesh, which is shifted off Γ, lacks the crystal's symmetry. For 107 bulk crystals with that warning, the HSE06 gaps were within 0.1 eV of VASP's. Its effect on the slabs is untested.", "warnings": ["Nothing tests how far the two crystals would react in time, or whether this interface could be grown. Other faces, endings or oxygen contents can give very different values."], "caution": "Some of these results are doubtful; see the notes after them.", "substrate": {"formula": "Sr3P4", "space_group": "Fdd2", "lattice_lengths_A": [14.271, 17.356, 5.837], "face": "(100)", "cells_in_the_ending": 1, "outer_planes_before_relaxing": "P, P at 1.1 Å, Sr₃ at 2.3 Å (the cut goes through a plane of P₂, and leaves it partly filled, with P)", "on_the_relaxed_bare_face": "each element's outermost atom lies at a depth of 0.0 Å for P and 0.8 Å for Sr", "hse06_gap_eV": 1.5, "r2scan_rvv10_gap_without_spin_orbit_coupling_eV": 1.08, "spin_orbit_coupling_included": true, "bare_ionisation_energy_eV": 3.96, "bare_electron_affinity_eV": 2.46}, "film": {"formula": "AgCuS", "space_group": "Cmcm", "lattice_lengths_A": [3.934, 6.718, 8.112], "face": "(010)", "cells_in_the_ending": 1, "outer_planes_before_relaxing": "S, Ag₂Cu at 1.3 Å, Cu at 1.6 Å, S at 2.7 Å", "on_the_relaxed_bare_face": "each element's outermost atom lies at a depth of 0.0 Å for S, 0.9 Å for Cu and 1.4 Å for Ag", "note": "The lattice lengths are the unstrained crystal's, and the bare levels the strained film's.", "hse06_gap_eV": 1.13, "r2scan_rvv10_gap_without_spin_orbit_coupling_eV": 0.47, "spin_orbit_coupling_included": true, "bare_ionisation_energy_eV": 5.66, "bare_electron_affinity_eV": 4.53}, "fit": "3 cells of AgCuS(010) on 2 of Sr₃P₄(100), with [101] along [011], in 101.3 Å² and 224 atoms; the film is strained by +4.5% and +1.2% in the plane and −3.2% along its normal", "values": {"valence_offset_eV": 0.28, "conduction_offset_eV": -0.09, "work_of_separation_J_per_m2": 1.26, "shortest_distance_across_A": 2.23, "interface_dipole_eV": 1.98, "alignment": "between types I and II, as the two conduction edges are nearly level"}, "standard_errors": {"valence_offset_eV": 0.2, "conduction_offset_eV": 0.2, "interface_dipole_eV": 0.2}, "definitions": {"valence_offset_eV": "The film's valence edge less the substrate's.", "conduction_offset_eV": "The film's conduction edge less the substrate's.", "work_of_separation_J_per_m2": "The energy to part the interface into two relaxed slabs, with the film still strained.", "shortest_distance_across_A": "The shortest distance between an atom of the substrate and one of the film.", "interface_dipole_eV": "How far joining raises the film's levels against the substrate's, from where a common vacuum level puts them.", "standard_errors": "Rough allowances for tied endings, a field in a slab, charge in r²SCAN's bands or a semimetal's gap on the k-mesh. They aren't statistical, and leave out the method's own error."}, "search": ["the learned potential PET-MAD, with D3's dispersion, relaxed 32 placings, and has a work of separation of 1.78 J/m² for this one, against its own bare slabs", "Sr₃P₄ ends, before relaxing and in one cell of its face, in P, P at 1.1 Å, Sr₃ at 2.3 Å (the cut goes through a plane of P₂, and leaves it partly filled, with P)", "AgCuS ends, before relaxing and in one cell of its face, in S, Ag₂Cu at 1.3 Å, Cu at 1.6 Å, S at 2.7 Å"], "other_endings": [], "bonding": "shortest distance across 2.23 Å (Cu–P, the film's atom first); contacts within 1.17 times their covalent radii and 0.7 Å of both atoms' shortest: Cu–P 4.9 per nm² at 2.23–2.41 Å, Ag–P 4.9 per nm² at 2.46–2.66 Å, S–Sr 9.9 per nm² at 2.93–3.23 Å, Ag–Sr 2.0 per nm² at 3.42–3.59 Å, Cu–Sr 3.0 per nm² at 3.42–3.64 Å", "structure": {"cell_A": [[-2.919, 8.678, 0.0], [-11.674, 0.0, 0.0], [0.0, 0.0, 60.48]], "symbols": "P P Sr Sr Sr P P P P Sr Sr Sr P P P P Sr Sr Sr P P P P Sr Sr Sr P P P P Sr Sr Sr P P P P Sr Sr Sr P P P P Sr Sr Sr P P P P Sr Sr Sr P P P P Sr Sr Sr P P P P Sr Sr Sr P P P P Sr Sr Sr P P P P Sr Sr Sr P P P P Sr Sr Sr P P P P Sr Sr Sr P P S Cu Ag Ag Cu S S Cu Ag Ag Cu S S Cu Ag Ag Cu S S Cu Ag Ag Cu S S Cu Ag Ag Cu S S Cu Ag Ag Cu S S Cu Ag Ag Cu S S Cu Ag Ag Cu S S Cu Ag Ag Cu S S Cu Ag Ag Cu S S Cu Ag Ag Cu S S Cu Ag Ag Cu S S Cu Ag Ag Cu S S Cu Ag Ag Cu S S Cu Ag Ag Cu S S Cu Ag Ag Cu S S Cu Ag Ag Cu S S Cu Ag Ag Cu S S Cu Ag Ag Cu S S Cu Ag Ag Cu S S Cu Ag Ag Cu S", "substrate_atoms": 98, "positions_from_the_learned_potential_A": [[-3.23, 7.12, 6.6], [-6.33, 0.24, 7.75], [-12.05, 2.86, 8.82], [-6.32, 8.12, 7.88], [-3.22, 6.0, 9.23], [-11.49, 0.19, 9.99], [-11.88, 5.67, 9.97], [-3.96, 1.6, 10.41], [-1.54, 4.36, 11.17], [-1.46, 1.4, 12.23], [-10.26, 4.29, 12.28], [-13.07, 7.36, 12.29], [-1.47, 4.32, 13.41], [-10.27, 7.34, 13.56], [-11.73, 3.0, 14.52], [-11.68, 8.66, 14.67], [-2.91, 2.92, 15.79], [-0.02, 0.0, 15.82], [-11.67, 5.76, 15.86], [-2.93, 0.02, 16.98], [-2.97, 5.68, 17.13], [-1.51, 1.34, 18.08], [-10.22, 4.36, 18.24], [-4.37, 1.42, 19.36], [-1.48, 4.34, 19.39], [-10.21, 7.26, 19.42], [-10.22, 4.32, 20.54], [-13.19, 7.34, 20.7], [-2.97, 3.0, 21.65], [-8.76, 8.66, 21.81], [-11.67, 2.92, 22.93], [-2.94, 0.0, 22.96], [-2.91, 5.76, 22.99], [-0.01, 0.02, 24.11], [-11.73, 5.68, 24.27], [-4.43, 1.34, 25.22], [-1.47, 4.36, 25.38], [-1.48, 1.46, 26.46], [-10.22, 4.37, 26.51], [-13.12, 7.25, 26.57], [-1.48, 4.36, 27.65], [-10.23, 7.24, 27.85], [-11.74, 3.06, 28.72], [-11.66, 8.62, 28.87], [-2.78, 3.01, 30.2], [-11.67, 0.11, 29.92], [-11.53, 5.71, 30.37], [-5.94, 8.54, 31.19], [-1.57, 1.17, 32.15], [-9.07, 7.12, 6.6], [-0.49, 0.24, 7.75], [-6.22, 2.86, 8.82], [-12.16, 8.12, 7.88], [-9.05, 6.0, 9.23], [-5.65, 0.19, 9.99], [-6.04, 5.67, 9.97], [-9.79, 1.6, 10.41], [-7.37, 4.36, 11.17], [-7.29, 1.4, 12.23], [-4.42, 4.29, 12.28], [-7.23, 7.36, 12.29], [-7.31, 4.32, 13.41], [-4.43, 7.34, 13.56], [-5.89, 3.0, 14.52], [-5.85, 8.66, 14.67], [-8.75, 2.92, 15.79], [-5.86, 0.0, 15.82], [-5.83, 5.76, 15.86], [-8.76, 0.02, 16.98], [-8.81, 5.68, 17.13], [-7.35, 1.34, 18.08], [-4.39, 4.36, 18.24], [-10.21, 1.42, 19.36], [-7.32, 4.34, 19.39], [-4.37, 7.26, 19.42], [-4.39, 4.32, 20.54], [-7.35, 7.34, 20.7], [-8.81, 3.0, 21.65], [-2.93, 8.66, 21.81], [-5.83, 2.92, 22.93], [-8.78, 0.0, 22.96], [-8.75, 5.76, 22.99], [-5.85, 0.02, 24.11], [-5.89, 5.68, 24.27], [-10.27, 1.34, 25.22], [-7.31, 4.36, 25.38], [-7.29, 1.36, 26.49], [-4.36, 4.35, 26.48], [-7.3, 7.26, 26.56], [-7.27, 4.28, 27.66], [-4.42, 7.37, 27.65], [-5.74, 2.88, 28.66], [-5.82, 8.61, 28.89], [-8.89, 2.96, 30.05], [-8.76, 8.47, 30.17], [-5.63, 5.74, 29.97], [-8.86, 0.03, 31.1], [-7.44, 1.25, 32.3], [-2.32, 3.22, 53.88], [-3.78, 1.76, 52.95], [-0.94, 1.83, 52.45], [-12.47, 7.48, 52.45], [-3.8, 7.56, 51.86], [-5.25, 6.1, 51.28], [-3.8, 1.77, 50.58], [-5.24, 0.31, 49.64], [-2.36, 0.33, 49.24], [-2.31, 6.07, 49.21], [-5.26, 6.1, 48.92], [-3.8, 7.55, 47.97], [-5.26, 0.31, 47.32], [-3.8, 1.76, 46.37], [-0.89, 1.76, 46.02], [-12.56, 7.54, 46.02], [-3.8, 7.55, 45.68], [-11.1, 0.32, 44.72], [-3.8, 1.76, 44.07], [-2.34, 3.21, 43.11], [-2.35, 0.31, 42.77], [-2.34, 6.1, 42.77], [-11.1, 0.31, 42.42], [-3.8, 7.55, 41.47], [-2.34, 3.21, 40.82], [-3.8, 1.76, 39.86], [-0.89, 1.76, 39.52], [-12.56, 7.54, 39.51], [-3.8, 7.55, 39.17], [-11.1, 0.32, 38.22], [-3.8, 1.76, 37.57], [-2.48, 3.26, 36.54], [-2.43, 0.33, 36.05], [-2.42, 6.11, 36.29], [-11.32, 0.13, 35.95], [-3.91, 7.42, 34.79], [-2.51, 4.02, 34.39], [-3.23, 2.03, 33.55], [-12.37, 2.07, 34.48], [-13.2, 7.25, 32.84], [-4.26, 7.48, 32.49], [-10.92, 3.51, 32.28], [-5.24, 0.32, 53.88], [-9.61, 7.55, 52.95], [-6.78, 7.61, 52.45], [-3.71, 4.59, 52.45], [-6.72, 4.66, 51.86], [-8.16, 3.21, 51.28], [-9.63, 7.56, 50.58], [-11.08, 6.1, 49.64], [-8.2, 6.12, 49.24], [-5.23, 3.18, 49.21], [-8.18, 3.21, 48.92], [-6.72, 4.66, 47.97], [-11.1, 6.1, 47.32], [-9.64, 7.54, 46.37], [-6.72, 7.54, 46.02], [-3.8, 4.65, 46.02], [-6.72, 4.65, 45.68], [-5.26, 6.1, 44.72], [-9.64, 7.55, 44.07], [-5.26, 0.31, 43.11], [-8.18, 6.09, 42.77], [-5.26, 3.21, 42.77], [-5.26, 6.1, 42.42], [-6.72, 4.66, 41.47], [-5.26, 0.31, 40.82], [-9.64, 7.54, 39.86], [-6.72, 7.54, 39.52], [-3.8, 4.65, 39.51], [-6.72, 4.65, 39.17], [-5.26, 6.1, 38.22], [-9.64, 7.55, 37.57], [-5.28, 0.23, 36.51], [-8.2, 6.08, 36.25], [-5.37, 3.03, 36.15], [-5.29, 6.05, 35.95], [-6.74, 4.64, 34.88], [-4.69, 0.47, 34.34], [-9.67, 8.41, 33.86], [-7.21, 7.1, 33.03], [-4.52, 4.48, 32.89], [-7.23, 4.47, 32.7], [-2.89, 5.99, 31.08], [-11.08, 6.11, 53.88], [-12.53, 4.66, 52.95], [-9.69, 4.72, 52.45], [-6.63, 1.7, 52.45], [-9.64, 1.77, 51.86], [-11.08, 0.31, 51.28], [-12.55, 4.66, 50.58], [-2.33, 3.21, 49.64], [-11.12, 3.23, 49.24], [-8.15, 0.29, 49.21], [-11.1, 0.31, 48.92], [-9.64, 1.76, 47.97], [-2.34, 3.21, 47.32], [-12.56, 4.65, 46.37], [-9.64, 4.65, 46.02], [-6.72, 1.76, 46.02], [-9.64, 1.76, 45.68], [-8.18, 3.21, 44.72], [-12.56, 4.65, 44.07], [-11.1, 6.1, 43.11], [-11.1, 3.2, 42.77], [-8.18, 0.31, 42.77], [-8.18, 3.21, 42.42], [-9.64, 1.76, 41.47], [-11.1, 6.1, 40.82], [-12.56, 4.65, 39.86], [-9.64, 4.65, 39.52], [-6.72, 1.76, 39.51], [-9.64, 1.76, 39.17], [-8.18, 3.21, 38.22], [-12.56, 4.65, 37.57], [-11.28, 6.21, 36.56], [-10.85, 3.43, 36.44], [-8.12, 0.47, 36.41], [-8.22, 3.26, 35.84], [-9.78, 1.69, 35.14], [-11.27, 6.89, 34.38], [-12.16, 4.78, 33.73], [-9.5, 5.12, 33.88], [-5.89, 2.8, 31.2], [-9.09, 2.47, 33.13], [-8.34, 5.67, 31.1]], "relaxed_positions_A": [[-3.23, 7.12, 6.6], [-6.33, 0.24, 7.75], [-12.05, 2.86, 8.82], [-6.32, 8.12, 7.88], [-3.22, 6.0, 9.23], [-11.49, 0.19, 9.99], [-11.88, 5.67, 9.97], [-3.96, 1.6, 10.41], [-1.54, 4.36, 11.17], [-1.46, 1.4, 12.23], [-10.26, 4.29, 12.28], [-13.07, 7.36, 12.29], [-1.47, 4.32, 13.41], [-10.27, 7.34, 13.56], [-11.73, 3.0, 14.52], [-11.68, 8.66, 14.67], [-2.91, 2.92, 15.79], [-0.02, 0.0, 15.82], [-11.67, 5.76, 15.86], [-2.93, 0.02, 16.98], [-2.97, 5.68, 17.13], [-1.51, 1.34, 18.08], [-10.22, 4.36, 18.24], [-4.37, 1.42, 19.36], [-1.48, 4.34, 19.39], [-10.21, 7.26, 19.42], [-10.22, 4.32, 20.54], [-13.19, 7.34, 20.7], [-2.97, 3.0, 21.65], [-8.76, 8.66, 21.81], [-11.67, 2.92, 22.93], [-2.94, 0.0, 22.96], [-2.91, 5.76, 22.99], [-0.01, 0.02, 24.11], [-11.73, 5.68, 24.27], [-4.43, 1.34, 25.22], [-1.47, 4.36, 25.38], [-1.47, 1.46, 26.48], [-10.24, 4.36, 26.53], [-13.11, 7.25, 26.57], [-1.49, 4.36, 27.68], [-10.24, 7.24, 27.84], [-11.75, 3.06, 28.76], [-11.65, 8.63, 28.88], [-2.8, 2.97, 30.21], [-11.68, 0.05, 29.92], [-11.54, 5.71, 30.36], [-5.94, 8.62, 31.19], [-1.48, 1.19, 32.15], [-9.07, 7.12, 6.6], [-0.49, 0.24, 7.75], [-6.22, 2.86, 8.82], [-12.16, 8.12, 7.88], [-9.05, 6.0, 9.23], [-5.65, 0.19, 9.99], [-6.04, 5.67, 9.97], [-9.79, 1.6, 10.41], [-7.37, 4.36, 11.17], [-7.29, 1.4, 12.23], [-4.42, 4.29, 12.28], [-7.23, 7.36, 12.29], [-7.31, 4.32, 13.41], [-4.43, 7.34, 13.56], [-5.89, 3.0, 14.52], [-5.85, 8.66, 14.67], [-8.75, 2.92, 15.79], [-5.86, 0.0, 15.82], [-5.83, 5.76, 15.86], [-8.76, 0.02, 16.98], [-8.81, 5.68, 17.13], [-7.35, 1.34, 18.08], [-4.39, 4.36, 18.24], [-10.21, 1.42, 19.36], [-7.32, 4.34, 19.39], [-4.37, 7.26, 19.42], [-4.39, 4.32, 20.54], [-7.35, 7.34, 20.7], [-8.81, 3.0, 21.65], [-2.93, 8.66, 21.81], [-5.83, 2.92, 22.93], [-8.78, 0.0, 22.96], [-8.75, 5.76, 22.99], [-5.85, 0.02, 24.11], [-5.89, 5.68, 24.27], [-10.27, 1.34, 25.22], [-7.31, 4.36, 25.38], [-7.29, 1.38, 26.52], [-4.38, 4.33, 26.51], [-7.29, 7.25, 26.56], [-7.28, 4.27, 27.7], [-4.43, 7.36, 27.66], [-5.81, 2.91, 28.75], [-5.84, 8.61, 28.91], [-8.91, 2.96, 30.08], [-8.77, 8.5, 30.12], [-5.68, 5.76, 29.99], [-8.9, 0.08, 31.11], [-7.45, 1.2, 32.37], [-2.32, 3.22, 53.94], [-3.78, 1.76, 53.02], [-0.94, 1.83, 52.52], [-12.47, 7.48, 52.52], [-3.8, 7.56, 51.93], [-5.25, 6.1, 51.35], [-3.8, 1.77, 50.65], [-5.25, 0.32, 49.7], [-2.36, 0.34, 49.31], [-2.32, 6.07, 49.28], [-5.26, 6.1, 48.99], [-3.8, 7.55, 48.04], [-5.26, 0.31, 47.39], [-3.8, 1.76, 46.43], [-0.89, 1.76, 46.09], [-12.56, 7.55, 46.08], [-3.8, 7.55, 45.74], [-11.1, 0.32, 44.79], [-3.81, 1.76, 44.14], [-2.34, 3.21, 43.18], [-2.35, 0.31, 42.84], [-2.34, 6.1, 42.83], [-11.1, 0.32, 42.49], [-3.8, 7.55, 41.54], [-2.35, 3.21, 40.88], [-3.8, 1.76, 39.93], [-0.89, 1.76, 39.59], [-12.56, 7.55, 39.58], [-3.8, 7.55, 39.24], [-11.1, 0.32, 38.28], [-3.81, 1.76, 37.63], [-2.47, 3.24, 36.6], [-2.43, 0.37, 36.1], [-2.36, 6.1, 36.25], [-11.31, 0.16, 36.0], [-3.94, 7.44, 34.88], [-2.55, 3.99, 34.46], [-3.22, 2.01, 33.53], [-12.36, 2.06, 34.46], [-13.19, 7.28, 32.83], [-4.27, 7.52, 32.55], [-10.89, 3.58, 32.39], [-5.24, 0.32, 53.94], [-9.62, 7.55, 53.02], [-6.78, 7.62, 52.52], [-3.71, 4.59, 52.52], [-6.72, 4.66, 51.93], [-8.17, 3.21, 51.35], [-9.63, 7.56, 50.65], [-11.08, 6.1, 49.7], [-8.2, 6.12, 49.31], [-5.24, 3.18, 49.28], [-8.18, 3.21, 48.99], [-6.72, 4.66, 48.04], [-11.1, 6.1, 47.39], [-9.64, 7.55, 46.43], [-6.73, 7.54, 46.09], [-3.8, 4.65, 46.08], [-6.72, 4.65, 45.74], [-5.26, 6.1, 44.79], [-9.64, 7.55, 44.14], [-5.26, 0.31, 43.18], [-8.19, 6.1, 42.84], [-5.26, 3.21, 42.83], [-5.26, 6.1, 42.49], [-6.72, 4.66, 41.54], [-5.26, 0.31, 40.88], [-9.64, 7.55, 39.93], [-6.73, 7.54, 39.59], [-3.8, 4.65, 39.58], [-6.72, 4.65, 39.24], [-5.26, 6.1, 38.28], [-9.64, 7.55, 37.63], [-5.3, 0.24, 36.55], [-8.19, 6.13, 36.27], [-5.31, 2.99, 36.09], [-5.3, 6.06, 36.03], [-6.73, 4.64, 34.94], [-4.68, 0.49, 34.4], [-9.62, 8.36, 33.93], [-7.25, 7.17, 32.94], [-4.53, 4.51, 32.95], [-7.28, 4.53, 32.75], [-2.98, 5.97, 31.2], [-11.08, 6.11, 53.94], [-12.54, 4.66, 53.02], [-9.7, 4.72, 52.52], [-6.63, 1.7, 52.52], [-9.64, 1.77, 51.93], [-11.09, 0.31, 51.35], [-12.55, 4.66, 50.65], [-2.33, 3.21, 49.7], [-11.12, 3.23, 49.31], [-8.15, 0.29, 49.28], [-11.1, 0.32, 48.99], [-9.64, 1.76, 48.04], [-2.35, 3.21, 47.39], [-12.56, 4.65, 46.43], [-9.65, 4.65, 46.09], [-6.72, 1.76, 46.08], [-9.64, 1.76, 45.74], [-8.18, 3.21, 44.79], [-12.56, 4.65, 44.14], [-11.1, 6.1, 43.18], [-11.1, 3.2, 42.84], [-8.18, 0.31, 42.83], [-8.18, 3.21, 42.49], [-9.64, 1.76, 41.54], [-11.1, 6.1, 40.88], [-12.56, 4.65, 39.93], [-9.65, 4.65, 39.59], [-6.72, 1.76, 39.58], [-9.64, 1.76, 39.24], [-8.18, 3.21, 38.28], [-12.56, 4.65, 37.63], [-11.26, 6.2, 36.61], [-10.87, 3.46, 36.44], [-8.05, 0.48, 36.4], [-8.2, 3.26, 35.91], [-9.76, 1.7, 35.21], [-11.31, 6.93, 34.46], [-12.2, 4.82, 33.82], [-9.51, 5.22, 33.89], [-5.91, 2.8, 31.33], [-9.07, 2.51, 33.19], [-8.39, 5.7, 31.09]], "largest_force_eV_per_A": 0.022}, "notes_on_the_results": {"warnings": ["The slab of Sr₃P₄ carries a field, by which its levels are put 0.45 eV higher at the interface than in its middle. The values are less sure for that.", "Alone, the slab of Sr₃P₄ has states deep in its gap, as a face that isn't fully reconstructed does. Its bare levels, the dipole and the work may therefore be far from a real surface's, and so may the line-up where the crystals hardly bond.", "In r²SCAN's narrower gaps the two crystals' bands overlap, so charge that passes between them may make the offsets too small.", "The joined cell has rearranged, moving an atom of S in AgCuS by 3.3 Å, and another search could end elsewhere.", "The crystals have begun to react or mix, and the values include that. These atoms have lost at least half of their shortest bonds to their own crystal, and are bonded to the other: 1 Ag of AgCuS (from S to P) and 1 S of AgCuS (from Ag to Sr).", "Alone, the slab of Sr₃P₄ has rearranged, moving an atom of P by 2.5 Å. Its bare levels are that slab's, and the work is measured against it.", "The method joins the film to the table's slab again only where under 0.5 J/m² of work is left, so this joined cell is the search's own, and may not be the lowest. A lower one would have a higher work, and could have another line-up and dipole.", "The comparison with measurements had each search's own bare slabs and joined cell, so it doesn't test a work that is found this way."]}, "run_times": ["structure search with the learned potential PET-MAD and D3 (224 atoms): 690 s on 16 vCPUs (AMD EPYC).", "r²SCAN+rVV10 potentials and edges of a bulk crystal in our DFT code, 2 runs (6 to 14 atoms): 8 to 9 s each on 16 vCPUs (AMD EPYC).", "HSE06 band edges of a bulk crystal in our DFT code, 2 runs (6 to 14 atoms): 13 to 17 s each on 16 vCPUs (AMD EPYC).", "r²SCAN+rVV10 relaxation of a slab in our DFT code, 3 runs (98 to 224 atoms): 185 to 1,234 s each on 16 vCPUs (Intel Xeon).", "r²SCAN+rVV10 single point of a slab in our DFT code (224 atoms): 427 s on 60 vCPUs (Intel Xeon).", "r²SCAN+rVV10 single point of a slab in our DFT code, 2 runs (98 to 126 atoms): 75 to 149 s each on 16 vCPUs (Intel Xeon).", "r²SCAN+rVV10 single point of the table's slab in our DFT code (98 atoms): 79 s on 16 vCPUs (Intel Xeon).", "HSE06 band edges of Sr₃P₄, at listed points and over the zone, in our DFT code (14 atoms): 28 s on 16 vCPUs (AMD EPYC).", "HSE06 band edges of AgCuS, at listed points and over the zone, in our DFT code (6 atoms): 13 s on 16 vCPUs (AMD EPYC)."]}